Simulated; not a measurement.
{"material": "P6₃/mmc Zr₃Al₃C₅(0001) on Fm-3m CrN(100)", "family": "metals on semiconductors and insulators", "design": {"substrate": "CrN", "film": "Zr3Al3C5", "fit": 1}, "method": "One abrupt interface between two stoichiometric slabs in vacuum, at 0 K, with the film strained to the substrate. Indices are on the axes of each space group's standard setting. Each crystal was relaxed beforehand in r²SCAN+rVV10 in VASP. The learned potential PET-MAD ranked its faces and endings, and with D3 chose the arrangement, and but for magnetic metals and some other magnets set the film's thinning and inner displacements and each slab's far face, which DFT holds as they are. r²SCAN+rVV10 in our DFT code (PAW, 480 eV, dipole correction) relaxed up to 6 Å on each side of the interface, and the same atoms of each slab alone, for up to three pairs of endings. The values are those of the pair with the highest work of separation less the cost of its two cuts, which is the potential's less what the bare slabs gain in DFT. Band edges are those of the unstrained bulk crystals in HSE06, plus any spin–orbit shift from r²SCAN in VASP, lined up by the atoms' potentials in each slab's middle, and followed to the interface along any field there.", "check_against_measurements": {"summary": "The barriers were compared with published measurements on 249 pairs, whatever face was measured and with a pair's two barriers related by its measured gap, and were 0.45 eV off for electrons and 0.53 for holes (root mean square), with the largest misses on wide gaps. Their differences between two substrates under one metal beat predicting none, though for electrons only narrowly without the gaps of over 5 eV, but those between two metals on one substrate didn't: they were 0.44 eV off against 0.38, though 70% of those measured at 0.2 eV or more had the right sign. The works were compared with those of 62 pairs, mostly from liquid drops on ceramics or glass and then raised by 28% (the median by which the solid metals' calculated surface energies exceed their liquids' measured surface tensions), and were 0.76 J/m² too high on average, most of all on nitrides, SiC and diamond, and their differences were worse than predicting none (1.04 against 0.54 J/m²). The dipole is unchecked. Where two metals' barriers were calculated to differ by 0.65 eV or more, the measured difference was typically a third of that, so a ranking of metals is the calculation's, and may not hold in real contacts. The 25 electron barriers that were calculated at 0.6 eV or less, with 1.5 eV or more for holes, were 0.5 eV too low on average. About a fifth of the library was added after this comparison: most of its magnets, ordered alloys and semimetals, every crystal of over 24 atoms, and those with Pr, Nd or a noble gas. Eleven electron barriers with those metals, seven of them Cr's, were then 0.77 eV off, or 0.43 without Cr on BN, which was 2.2 eV too low. Three more were stopped unfinished.", "properties": {"electron barrier": {"bar": "missed, with an error in a change of substrate of 0.63 eV, against a bar of 0.40 and 1.31 for predicting no change", "least_change_taken_as_resolved": "0.65 eV"}, "hole barrier": {"bar": "missed, with an error in a change of substrate of 0.80 eV, against a bar of 0.40 and 1.71 for predicting no change", "least_change_taken_as_resolved": "0.8 eV"}}, "failed": {"a barrier's change between two metals on one substrate": "an error of 0.44 eV, against a bar of 0.40 and 0.38 for predicting no change", "work of separation": "an error in a change of 1.04 J/m², against a bar of 0.45 and 0.54 for predicting no change"}}, "known_limit": "Against measurements of liquid metals on crystals with a gap, this method's works of separation did worse than predicting no change. They are those of ideal, clean faces, and can be many times the measured ones, above all on diamond, SiC and nitrides. Our DFT code often warns that a k-mesh, which is shifted off Γ, lacks the crystal's symmetry. For 107 bulk crystals with that warning, the HSE06 gaps were within 0.1 eV of VASP's. Its effect on the slabs is untested.", "warnings": ["Real CrN has another antiferromagnetic order than this one.", "HSE06 can miss a magnet's gap by over 1 eV. It makes those of iron(III)'s and chromium(III)'s oxides too wide, and those of manganese(II)'s compounds too narrow.", "Nothing tests how far the two crystals would react in time, or whether this interface could be grown. Other faces, endings or oxygen contents can give very different values."], "caution": "Some of these results are doubtful; see the notes after them.", "substrate": {"formula": "CrN", "space_group": "Fm-3m", "lattice_lengths_A": [4.15, 4.15, 4.15], "face": "(100)", "cells_in_the_ending": 1, "outer_planes_before_relaxing": "Cr₂N₂, Cr₂N₂ at 2.1 Å", "on_the_relaxed_bare_face": "each element's outermost atom lies at a depth of 0.0 Å for N and 0.1 Å for Cr", "space_group_note": "The group is that without the spins. The cell was relaxed in a magnetic order of lower symmetry.", "hse06_gap_eV": 1.62, "r2scan_rvv10_gap_without_spin_orbit_coupling_eV": 0.29, "spin_orbit_coupling_included": false, "bare_ionisation_energy_eV": 4.9, "bare_electron_affinity_eV": 3.28}, "film": {"formula": "Zr3Al3C5", "space_group": "P6_3/mmc", "lattice_lengths_A": [3.344, 3.344, 27.586], "face": "(0001)", "cells_in_the_ending": 1, "outer_planes_before_relaxing": "Al, C at 0.7 Å, Zr at 2.3 Å", "on_the_relaxed_bare_face": "each element's outermost atom lies at a depth of 0.0 Å for Al, 0.5 Å for C and 2.2 Å for Zr", "note": "The lattice lengths are the unstrained crystal's, and the bare levels the strained film's.", "bare_work_function_eV": 2.77}, "fit": "7 cells of Zr₃Al₃C₅(0001) on 4 of CrN(100), with [1-100] along [011], in 68.8 Å² and 253 atoms; the film is strained by +3.1% and −1.5% in the plane and −0.3% along its normal", "values": {"electron_barrier_eV": 0.25, "hole_barrier_eV": 1.37, "work_of_separation_J_per_m2": 2.72, "shortest_distance_across_A": 1.93, "interface_dipole_eV": -0.76}, "standard_errors": {"electron_barrier_eV": 0.2, "hole_barrier_eV": 0.2, "interface_dipole_eV": 0.2}, "definitions": {"electron_barrier_eV": "The substrate's conduction edge less the Fermi level.", "hole_barrier_eV": "The Fermi level less the substrate's valence edge.", "work_of_separation_J_per_m2": "The energy to part the interface into two relaxed slabs, with the film still strained.", "shortest_distance_across_A": "The shortest distance between an atom of the substrate and one of the film.", "interface_dipole_eV": "How far joining raises the film's levels against the substrate's, from where a common vacuum level puts them.", "standard_errors": "Rough allowances for tied endings, a field in a slab, charge in r²SCAN's bands or a semimetal's gap on the k-mesh. They aren't statistical, and leave out the method's own error."}, "search": ["the learned potential PET-MAD, with D3's dispersion, relaxed 32 placings of 2 pairs of endings, and has a work of separation of 1.84 J/m² for this one", "CrN ends, before relaxing and in one cell of its face, in Cr₂N₂, Cr₂N₂ at 2.1 Å", "Zr₃Al₃C₅ ends, before relaxing and in one cell of its face, in Al, C at 0.7 Å, Zr at 2.3 Å", "the potential has no spin, and was given Al in place of Cr", "in the search, magnetic CrN kept its bulk's structure throughout"], "other_endings": ["in the same DFT with Zr₃Al₃C₅ ending in AlC, Al at 2.0 Å, C at 2.7 Å, which ranks 0.52 J/m² behind: electron barrier 0.80 eV, hole barrier 0.82 eV, dipole +0.40 eV and work of separation 2.18 J/m², with a bare work function of 4.49 eV for Zr₃Al₃C₅ and Al–N nearest across (its joined cell's furthest atom, of Al, moved 0.34 Å; less sure, for charge in r²SCAN's own bands and states deep in a bare slab's gap)"], "bonding": "shortest distance across 1.93 Å (Al–N, the film's atom first); contacts within 1.17 times their covalent radii and 0.7 Å of both atoms' shortest: Al–N 8.7 per nm² at 1.93–2.19 Å, Al–Cr 11.6 per nm² at 2.50–2.71 Å", "magnetism": ["bulk CrN is antiferromagnetic, with 2.8 µB on Cr, which came lowest from 3 collinear starts in VASP's r²SCAN before it was relaxed, by 23 meV for each magnetic atom; longer and non-collinear orders weren't tried, and the real crystal's may differ", "in our DFT code's spheres, which differ from VASP's, its magnetic atoms nearest the interface have 2.3 to 2.6 µB on Cr, against 2.3 µB on Cr at the bare face; inside the slab they have 2.4 µB on Cr", "CrN's cells are counted as magnetic ones, and its slab's moments needn't cancel", "with spins started as in the bulk, the joined cell has −0.9 µB, and its parts 0.0"], "moments_of_the_structures_atoms_bohr_magnetons": [2.42, -0.0, -2.42, 0.0, 2.35, 0.04, -2.35, -0.04, 2.37, -0.0, -2.37, 0.0, 2.36, -0.0, -2.36, 0.0, 2.36, 0.0, -2.36, -0.0, 2.36, 0.0, -2.37, -0.0, 2.37, -0.0, -2.37, 0.0, 2.36, 0.0, -2.36, -0.0, 2.27, -0.01, -2.28, 0.01, 2.32, 0.02, -2.35, -0.01, 2.31, 0.02, -2.33, -0.01, 2.42, -0.0, -2.42, 0.0, 2.35, 0.04, -2.35, -0.04, 2.37, -0.0, -2.37, 0.0, 2.36, -0.0, -2.36, 0.0, 2.36, 0.0, -2.36, -0.0, 2.36, 0.0, -2.37, -0.0, 2.37, -0.0, -2.37, -0.0, 2.36, -0.0, -2.35, 0.0, 2.35, -0.0, -2.35, 0.01, 2.34, -0.01, -2.36, 0.01, 2.29, -0.03, -2.6, 0.02, 2.42, -0.0, -2.42, 0.0, 2.35, 0.04, -2.35, -0.04, 2.37, -0.0, -2.37, 0.0, 2.36, -0.0, -2.36, 0.0, 2.36, -0.0, -2.36, -0.0, 2.36, -0.0, -2.36, -0.0, 2.37, 0.0, -2.37, -0.0, 2.35, -0.0, -2.36, 0.0, 2.35, -0.01, -2.35, 0.0, 2.31, -0.01, -2.32, 0.01, 2.58, 0.02, -2.61, -0.03, 2.42, -0.0, -2.42, 0.0, 2.35, 0.04, -2.35, -0.04, 2.37, -0.0, -2.37, 0.0, 2.36, -0.0, -2.36, 0.0, 2.36, -0.0, -2.36, -0.0, 2.36, -0.0, -2.37, -0.0, 2.37, -0.0, -2.37, 0.0, 2.36, 0.0, -2.36, 0.0, 2.27, -0.01, -2.36, 0.01, 2.32, -0.01, -2.33, -0.01, 2.33, -0.01, -2.33, 0.03, 0.0, 0.0, 0.0, 0.0, 0.0, -0.0, -0.0, -0.01, -0.01, -0.03, 0.02, 0.0, 0.0, 0.0, -0.0, 0.0, -0.0, -0.0, 0.0, -0.01, -0.01, -0.0, 0.0, 0.0, -0.0, -0.0, -0.0, 0.0, -0.0, -0.0, -0.0, -0.03, -0.0, 0.0, 0.0, -0.0, -0.0, -0.0, 0.0, -0.0, 0.0, -0.0, 0.03, -0.01, 0.0, 0.0, -0.0, -0.0, -0.0, -0.0, 0.0, 0.0, -0.0, 0.03, -0.01, 0.0, 0.0, 0.0, -0.0, -0.0, -0.0, -0.0, -0.0, -0.0, -0.04, -0.0, 0.0, 0.0, -0.0, -0.0, 0.0, -0.0, 0.0, 0.0, -0.01, -0.0, 0.0], "structure": {"cell_A": [[-5.971, 0.0, 0.0], [-2.985, -11.531, 0.0], [0.0, 0.0, 48.0]], "symbols": "Cr N Cr N Cr N Cr N Cr N Cr N Cr N Cr N Cr N Cr N Cr N Cr N Cr N Cr N Cr N Cr N Cr N Cr N Cr N Cr N Cr N Cr N Cr N Cr N Cr N Cr N Cr N Cr N Cr N Cr N Cr N Cr N Cr N Cr N Cr N Cr N Cr N Cr N Cr N Cr N Cr N Cr N Cr N Cr N Cr N Cr N Cr N Cr N Cr N Cr N Cr N Cr N Cr N Cr N Cr N Cr N Cr N Cr N Cr N Cr N Cr N Cr N Cr N Cr N Cr N Cr N Cr N Cr N Cr N Cr N Cr N Cr N Cr N Cr N Cr N Cr N Cr N Cr N Cr N Cr N Cr N Cr N Cr N Cr N Cr N Cr N Cr N Cr N Al C Al C Zr C Zr C Zr C Al Al C Al C Zr C Zr C Zr C Al Al C Al C Zr C Zr C Zr C Al Al C Al C Zr C Zr C Zr C Al Al C Al C Zr C Zr C Zr C Al Al C Al C Zr C Zr C Zr C Al Al C Al C Zr C Zr C Zr C Al", "substrate_atoms": 176, "positions_from_the_learned_potential_A": [[-2.99, -3.93, 6.63], [-4.48, -2.49, 6.63], [-2.99, -1.04, 6.63], [-4.48, -5.37, 6.63], [-4.48, -2.38, 8.71], [-2.99, -0.94, 8.71], [-4.48, -5.26, 8.71], [-2.99, -3.82, 8.71], [-2.99, -0.84, 10.78], [-4.48, -5.16, 10.78], [-2.99, -3.72, 10.78], [-4.48, -2.28, 10.78], [-4.48, -5.05, 12.85], [-2.99, -3.61, 12.85], [-4.48, -2.17, 12.85], [-2.99, -0.73, 12.85], [-2.99, -3.51, 14.92], [-4.48, -2.07, 14.92], [-2.99, -0.63, 14.92], [-4.48, -4.95, 14.92], [-4.48, -1.96, 17.0], [-2.99, -0.52, 17.0], [-4.48, -4.85, 17.0], [-2.99, -3.4, 17.0], [-2.99, -0.42, 19.07], [-4.48, -4.74, 19.07], [-2.99, -3.3, 19.07], [-4.48, -1.86, 19.07], [-4.48, -4.64, 21.14], [-2.99, -3.2, 21.14], [-4.48, -1.75, 21.14], [-2.99, -0.31, 21.14], [-2.99, -3.09, 23.21], [-4.48, -1.65, 23.21], [-2.99, -0.21, 23.21], [-4.48, -4.53, 23.21], [-4.48, -1.55, 25.28], [-2.99, -0.1, 25.28], [-4.48, -4.43, 25.28], [-2.99, -2.99, 25.28], [-5.97, -5.77, 27.36], [-4.48, -4.32, 27.36], [-5.97, -2.88, 27.36], [-4.48, -1.44, 27.36], [-5.97, -3.93, 6.63], [-1.49, -2.49, 6.63], [-5.97, -1.04, 6.63], [-1.49, -5.37, 6.63], [-1.49, -2.38, 8.71], [-5.97, -0.94, 8.71], [-1.49, -5.26, 8.71], [-5.97, -3.82, 8.71], [-5.97, -0.84, 10.78], [-1.49, -5.16, 10.78], [-5.97, -3.72, 10.78], [-1.49, -2.28, 10.78], [-1.49, -5.05, 12.85], [-5.97, -3.61, 12.85], [-1.49, -2.17, 12.85], [-5.97, -0.73, 12.85], [-5.97, -3.51, 14.92], [-1.49, -2.07, 14.92], [-5.97, -0.63, 14.92], [-1.49, -4.95, 14.92], [-1.49, -1.96, 17.0], [-5.97, -0.52, 17.0], [-1.49, -4.85, 17.0], [-5.97, -3.4, 17.0], [-5.97, -0.42, 19.07], [-1.49, -4.74, 19.07], [-5.97, -3.3, 19.07], [-1.49, -1.86, 19.07], [-1.49, -4.64, 21.14], [-5.97, -3.2, 21.14], [-1.49, -1.75, 21.14], [-5.97, -0.31, 21.14], [-5.97, -3.09, 23.21], [-1.49, -1.65, 23.21], [-5.97, -0.21, 23.21], [-1.49, -4.53, 23.21], [-1.49, -1.55, 25.28], [-5.97, -0.1, 25.28], [-1.49, -4.43, 25.28], [-5.97, -2.99, 25.28], [-2.99, -5.77, 27.36], [-1.49, -4.32, 27.36], [-2.99, -2.88, 27.36], [-1.49, -1.44, 27.36], [-2.99, -9.69, 6.63], [-4.48, -8.25, 6.63], [-2.99, -6.81, 6.63], [-4.48, -11.13, 6.63], [-4.48, -8.15, 8.71], [-2.99, -6.7, 8.71], [-4.48, -11.03, 8.71], [-2.99, -9.59, 8.71], [-2.99, -6.6, 10.78], [-4.48, -10.92, 10.78], [-2.99, -9.48, 10.78], [-4.48, -8.04, 10.78], [-4.48, -10.82, 12.85], [-2.99, -9.38, 12.85], [-4.48, -7.94, 12.85], [-2.99, -6.5, 12.85], [-2.99, -9.27, 14.92], [-4.48, -7.83, 14.92], [-2.99, -6.39, 14.92], [-4.48, -10.72, 14.92], [-4.48, -7.73, 17.0], [-2.99, -6.29, 17.0], [-4.48, -10.61, 17.0], [-2.99, -9.17, 17.0], [-2.99, -6.18, 19.07], [-4.48, -10.51, 19.07], [-2.99, -9.07, 19.07], [-4.48, -7.62, 19.07], [-4.48, -10.4, 21.14], [-2.99, -8.96, 21.14], [-4.48, -7.52, 21.14], [-2.99, -6.08, 21.14], [-2.99, -8.86, 23.21], [-4.48, -7.42, 23.21], [-2.99, -5.97, 23.21], [-4.48, -10.3, 23.21], [-4.48, -7.31, 25.28], [-2.99, -5.87, 25.28], [-4.48, -10.19, 25.28], [-2.99, -8.75, 25.28], [-5.97, -11.53, 27.36], [-4.48, -10.09, 27.36], [-5.97, -8.65, 27.36], [-4.48, -7.21, 27.36], [-5.97, -9.69, 6.63], [-7.46, -8.25, 6.63], [-5.97, -6.81, 6.63], [-7.46, -11.13, 6.63], [-7.46, -8.15, 8.71], [-5.97, -6.7, 8.71], [-7.46, -11.03, 8.71], [-5.97, -9.59, 8.71], [-5.97, -6.6, 10.78], [-7.46, -10.92, 10.78], [-5.97, -9.48, 10.78], [-7.46, -8.04, 10.78], [-7.46, -10.82, 12.85], [-5.97, -9.38, 12.85], [-7.46, -7.94, 12.85], [-5.97, -6.5, 12.85], [-5.97, -9.27, 14.92], [-7.46, -7.83, 14.92], [-5.97, -6.39, 14.92], [-7.46, -10.72, 14.92], [-7.46, -7.73, 17.0], [-5.97, -6.29, 17.0], [-7.46, -10.61, 17.0], [-5.97, -9.17, 17.0], [-5.97, -6.18, 19.07], [-7.46, -10.51, 19.07], [-5.97, -9.07, 19.07], [-7.46, -7.62, 19.07], [-7.46, -10.4, 21.14], [-5.97, -8.96, 21.14], [-7.46, -7.52, 21.14], [-5.97, -6.08, 21.14], [-5.97, -8.86, 23.21], [-7.46, -7.42, 23.21], [-5.97, -5.97, 23.21], [-7.46, -10.3, 23.21], [-7.46, -7.31, 25.28], [-5.97, -5.87, 25.28], [-7.46, -10.19, 25.28], [-5.97, -8.75, 25.28], [0.0, 0.0, 27.36], [-7.46, -10.09, 27.36], [-2.99, -8.65, 27.36], [-7.46, -7.21, 27.36], [-5.67, -0.03, 41.37], [-0.73, -1.67, 41.18], [-0.71, -1.67, 39.21], [-5.69, -0.02, 38.34], [-1.72, -0.02, 36.91], [-0.72, -1.67, 35.67], [-5.69, -0.02, 34.27], [-1.7, -0.02, 32.88], [-0.71, -1.68, 31.66], [-5.7, -0.02, 29.88], [-1.67, -0.02, 29.51], [-2.68, -1.67, 41.37], [-3.71, -3.32, 41.18], [-3.7, -3.32, 39.21], [-2.7, -1.67, 38.34], [-4.71, -1.67, 36.91], [-3.7, -3.32, 35.67], [-2.7, -1.67, 34.28], [-4.69, -1.67, 32.88], [-3.68, -3.29, 31.69], [-2.71, -1.73, 30.03], [-4.63, -1.6, 29.38], [-2.68, -4.97, 41.37], [-3.71, -6.61, 41.18], [-3.7, -6.61, 39.21], [-2.7, -4.97, 38.34], [-4.71, -4.97, 36.91], [-3.7, -6.61, 35.67], [-2.7, -4.96, 34.28], [-4.69, -4.96, 32.88], [-3.68, -6.58, 31.68], [-2.72, -5.11, 29.93], [-4.64, -4.8, 29.4], [-5.67, -3.32, 41.37], [-6.7, -4.97, 41.18], [-6.68, -4.97, 39.21], [-5.69, -3.32, 38.34], [-1.72, -3.32, 36.91], [-6.69, -4.97, 35.67], [-5.69, -3.32, 34.28], [-1.71, -3.32, 32.88], [-6.67, -4.99, 31.68], [-5.71, -3.21, 29.88], [-1.66, -3.47, 29.47], [-2.68, -8.26, 41.37], [-3.71, -9.91, 41.18], [-3.7, -9.91, 39.21], [-2.7, -8.26, 38.34], [-4.71, -8.26, 36.91], [-3.7, -9.91, 35.67], [-2.71, -8.26, 34.28], [-4.69, -8.26, 32.88], [-3.69, -9.89, 31.66], [-2.72, -8.36, 29.88], [-4.65, -8.1, 29.47], [-5.67, -6.61, 41.37], [-6.7, -8.26, 41.18], [-6.68, -8.26, 39.21], [-5.69, -6.61, 38.34], [-1.72, -6.61, 36.91], [-6.69, -8.26, 35.67], [-5.69, -6.61, 34.28], [-7.68, -6.61, 32.88], [-6.66, -8.28, 31.69], [-5.71, -6.46, 29.94], [-7.62, -6.77, 29.4], [-5.67, -9.91, 41.37], [-3.71, -0.03, 41.18], [-3.7, -0.02, 39.21], [-5.69, -9.91, 38.34], [-7.7, -9.91, 36.91], [-3.7, -0.03, 35.67], [-5.68, -9.91, 34.28], [-7.68, -9.91, 32.88], [-3.67, -0.02, 31.69], [-5.69, -9.84, 30.04], [-7.61, -9.96, 29.38]], "relaxed_positions_A": [[-2.99, -3.93, 6.63], [-4.48, -2.49, 6.63], [-2.99, -1.04, 6.63], [-4.48, -5.37, 6.63], [-4.48, -2.38, 8.71], [-2.99, -0.94, 8.71], [-4.48, -5.26, 8.71], [-2.99, -3.82, 8.71], [-2.99, -0.84, 10.78], [-4.48, -5.16, 10.78], [-2.99, -3.72, 10.78], [-4.48, -2.28, 10.78], [-4.48, -5.05, 12.85], [-2.99, -3.61, 12.85], [-4.48, -2.17, 12.85], [-2.99, -0.73, 12.85], [-2.99, -3.51, 14.92], [-4.48, -2.07, 14.92], [-2.99, -0.63, 14.92], [-4.48, -4.95, 14.92], [-4.48, -1.96, 17.0], [-2.99, -0.52, 17.0], [-4.48, -4.85, 17.0], [-2.99, -3.4, 17.0], [-2.99, -0.42, 19.07], [-4.48, -4.74, 19.07], [-2.99, -3.3, 19.07], [-4.48, -1.86, 19.07], [-4.48, -4.64, 21.14], [-2.99, -3.2, 21.14], [-4.48, -1.75, 21.14], [-2.99, -0.31, 21.14], [-2.98, -3.08, 23.2], [-4.48, -1.66, 23.22], [-2.98, -0.2, 23.19], [-4.48, -4.54, 23.23], [-4.48, -1.55, 25.27], [-2.99, -0.11, 25.2], [-4.49, -4.44, 25.28], [-2.99, -2.99, 25.21], [-5.96, -5.82, 27.33], [-4.49, -4.36, 27.43], [-5.96, -2.87, 27.34], [-4.48, -1.44, 27.44], [-5.97, -3.93, 6.63], [-1.49, -2.49, 6.63], [-5.97, -1.04, 6.63], [-1.49, -5.37, 6.63], [-1.49, -2.38, 8.71], [-5.97, -0.94, 8.71], [-1.49, -5.26, 8.71], [-5.97, -3.82, 8.71], [-5.97, -0.84, 10.78], [-1.49, -5.16, 10.78], [-5.97, -3.72, 10.78], [-1.49, -2.28, 10.78], [-1.49, -5.05, 12.85], [-5.97, -3.61, 12.85], [-1.49, -2.17, 12.85], [-5.97, -0.73, 12.85], [-5.97, -3.51, 14.92], [-1.49, -2.07, 14.92], [-5.97, -0.63, 14.92], [-1.49, -4.95, 14.92], [-1.49, -1.96, 17.0], [-5.97, -0.52, 17.0], [-1.49, -4.85, 17.0], [-5.97, -3.4, 17.0], [-5.97, -0.42, 19.07], [-1.49, -4.74, 19.07], [-5.97, -3.3, 19.07], [-1.49, -1.86, 19.07], [-1.49, -4.64, 21.14], [-5.97, -3.2, 21.14], [-1.49, -1.75, 21.14], [-5.97, -0.31, 21.14], [-5.97, -3.08, 23.2], [-1.49, -1.65, 23.2], [-5.97, -0.2, 23.2], [-1.49, -4.54, 23.22], [-1.49, -1.55, 25.27], [-5.96, -0.11, 25.31], [-1.49, -4.41, 25.28], [-5.97, -3.0, 25.31], [-2.97, -5.68, 27.31], [-1.48, -4.27, 27.39], [-2.97, -2.81, 27.24], [-1.47, -1.41, 27.33], [-2.99, -9.69, 6.63], [-4.48, -8.25, 6.63], [-2.99, -6.81, 6.63], [-4.48, -11.13, 6.63], [-4.48, -8.15, 8.71], [-2.99, -6.7, 8.71], [-4.48, -11.03, 8.71], [-2.99, -9.59, 8.71], [-2.99, -6.6, 10.78], [-4.48, -10.92, 10.78], [-2.99, -9.48, 10.78], [-4.48, -8.04, 10.78], [-4.48, -10.82, 12.85], [-2.99, -9.38, 12.85], [-4.48, -7.94, 12.85], [-2.99, -6.5, 12.85], [-2.99, -9.27, 14.92], [-4.48, -7.83, 14.92], [-2.99, -6.39, 14.92], [-4.48, -10.72, 14.92], [-4.48, -7.73, 17.0], [-2.99, -6.29, 17.0], [-4.48, -10.61, 17.0], [-2.99, -9.17, 17.0], [-2.99, -6.18, 19.07], [-4.48, -10.51, 19.07], [-2.99, -9.07, 19.07], [-4.48, -7.62, 19.07], [-4.48, -10.4, 21.14], [-2.99, -8.96, 21.14], [-4.48, -7.52, 21.14], [-2.99, -6.08, 21.14], [-2.99, -8.85, 23.2], [-4.47, -7.41, 23.21], [-2.99, -5.96, 23.2], [-4.47, -10.3, 23.2], [-4.48, -7.34, 25.29], [-2.99, -5.88, 25.31], [-4.47, -10.21, 25.27], [-2.98, -8.76, 25.31], [-5.95, -11.5, 27.25], [-4.46, -10.08, 27.32], [-5.97, -8.65, 27.26], [-4.46, -7.23, 27.39], [-5.97, -9.69, 6.63], [-7.46, -8.25, 6.63], [-5.97, -6.81, 6.63], [-7.46, -11.13, 6.63], [-7.46, -8.15, 8.71], [-5.97, -6.7, 8.71], [-7.46, -11.03, 8.71], [-5.97, -9.59, 8.71], [-5.97, -6.6, 10.78], [-7.46, -10.92, 10.78], [-5.97, -9.48, 10.78], [-7.46, -8.04, 10.78], [-7.46, -10.82, 12.85], [-5.97, -9.38, 12.85], [-7.46, -7.94, 12.85], [-5.97, -6.5, 12.85], [-5.97, -9.27, 14.92], [-7.46, -7.83, 14.92], [-5.97, -6.39, 14.92], [-7.46, -10.72, 14.92], [-7.46, -7.73, 17.0], [-5.97, -6.29, 17.0], [-7.46, -10.61, 17.0], [-5.97, -9.17, 17.0], [-5.97, -6.18, 19.07], [-7.46, -10.51, 19.07], [-5.97, -9.07, 19.07], [-7.46, -7.62, 19.07], [-7.46, -10.4, 21.14], [-5.97, -8.96, 21.14], [-7.46, -7.52, 21.14], [-5.97, -6.08, 21.14], [-5.97, -8.85, 23.2], [-7.47, -7.41, 23.22], [-5.97, -5.97, 23.2], [-7.47, -10.3, 23.22], [-7.46, -7.31, 25.27], [-5.97, -5.88, 25.32], [-7.46, -10.2, 25.27], [-5.98, -8.76, 25.21], [0.0, 0.02, 27.35], [-7.47, -10.06, 27.44], [-2.98, -8.62, 27.34], [-7.48, -7.15, 27.44], [-5.66, 0.0, 41.35], [-0.72, -1.64, 41.16], [-0.7, -1.64, 39.19], [-5.68, 0.01, 38.32], [-1.72, 0.01, 36.9], [-0.71, -1.64, 35.65], [-5.7, 0.01, 34.25], [-1.71, 0.01, 32.89], [-0.73, -1.65, 31.6], [-5.73, 0.01, 29.95], [-1.75, -0.0, 29.42], [-2.67, -1.64, 41.35], [-3.7, -3.29, 41.16], [-3.69, -3.29, 39.19], [-2.69, -1.64, 38.32], [-4.7, -1.64, 36.9], [-3.69, -3.29, 35.65], [-2.7, -1.64, 34.28], [-4.7, -1.65, 32.88], [-3.67, -3.25, 31.65], [-2.7, -1.67, 30.2], [-4.6, -1.58, 29.36], [-2.67, -4.94, 41.35], [-3.7, -6.58, 41.16], [-3.69, -6.58, 39.19], [-2.69, -4.94, 38.32], [-4.7, -4.94, 36.9], [-3.69, -6.58, 35.65], [-2.7, -4.94, 34.26], [-4.7, -4.94, 32.86], [-3.69, -6.56, 31.62], [-2.72, -5.05, 30.01], [-4.64, -4.78, 29.36], [-5.66, -3.29, 41.35], [-6.69, -4.94, 41.16], [-6.67, -4.94, 39.19], [-5.68, -3.29, 38.32], [-1.72, -3.29, 36.9], [-6.68, -4.94, 35.65], [-5.69, -3.29, 34.26], [-1.71, -3.3, 32.87], [-6.68, -4.96, 31.62], [-5.73, -3.2, 29.96], [-1.72, -3.4, 29.36], [-2.67, -8.23, 41.35], [-3.7, -9.88, 41.16], [-3.69, -9.88, 39.19], [-2.69, -8.23, 38.32], [-4.7, -8.23, 36.9], [-3.69, -9.88, 35.65], [-2.71, -8.23, 34.26], [-4.7, -8.22, 32.87], [-3.72, -9.87, 31.6], [-2.74, -8.32, 29.96], [-4.71, -8.13, 29.37], [-5.66, -6.58, 41.35], [-6.69, -8.23, 41.16], [-6.67, -8.23, 39.19], [-5.68, -6.58, 38.32], [-1.72, -6.58, 36.9], [-6.68, -8.23, 35.65], [-5.69, -6.58, 34.26], [-7.69, -6.58, 32.86], [-6.66, -8.26, 31.66], [-5.71, -6.47, 30.01], [-7.63, -6.74, 29.36], [-5.66, -9.88, 41.35], [-3.7, 0.0, 41.16], [-3.69, 0.01, 39.19], [-5.68, -9.88, 38.32], [-7.69, -9.88, 36.9], [-3.69, 0.0, 35.65], [-5.68, -9.88, 34.28], [-7.68, -9.87, 32.88], [-3.66, 0.01, 31.67], [-5.69, -9.85, 30.2], [-7.59, -9.94, 29.36]], "largest_force_eV_per_A": 0.048}, "notes_on_the_results": {"warnings": ["Alone, the slab of CrN has states deep in its gap, as a face that isn't fully reconstructed does. Its bare levels, the dipole and the work may therefore be far from a real surface's, and so may the line-up where the crystals hardly bond.", "The Fermi level has reached r²SCAN's own conduction band, whose carriers hold it back, so the barriers are less sure. The edges are read just behind the relaxed atoms.", "Zr₃Al₃C₅ has few states at its Fermi level, which its faces, strain or doping can therefore move, and it's calculated without spin–orbit coupling."]}, "run_times": ["structure search with the learned potential PET-MAD and D3 (253 atoms): 292 s on 16 vCPUs (Intel Xeon).", "r²SCAN+rVV10 potentials and edges of a bulk crystal in our DFT code (4 atoms): 5 s on 16 vCPUs (AMD EPYC).", "HSE06 band edges of a bulk crystal in our DFT code (4 atoms): 26 s on 16 vCPUs (Intel Xeon).", "r²SCAN+rVV10 relaxation of a slab in our DFT code, 2 runs (253 atoms): 3,036 to 3,059 s each on 60 vCPUs (Intel Xeon).", "r²SCAN+rVV10 single point of a slab in our DFT code, 3 runs (176 to 253 atoms): 61 to 735 s each on 60 vCPUs (AMD EPYC, Intel Xeon).", "r²SCAN+rVV10 relaxation of a slab in our DFT code, 3 runs (77 to 176 atoms): 131 to 881 s each on 16 vCPUs (Intel Xeon).", "r²SCAN+rVV10 single point of a slab in our DFT code, 2 runs (77 atoms): 44 to 48 s each on 16 vCPUs (Intel Xeon)."]}